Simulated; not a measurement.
{"film": "amorphous In–Zn oxide (In:Zn = 1:2)", "defect": "one Cl in place of an O", "series": "Cl atoms in place of O in amorphous In–Zn oxide (In:Zn = 1:2), from site to site", "method": "Plane-wave PAW DFT in our DFT code, at the one k-point (¼, ¼, ¼) and at the film's own fixed lattice. r²SCAN found the structures, with the middle of a smooth cutoff at 330 eV in the searches and then at 540 eV. HSE06, DD-PBE0 and HISS are single points at those structures, at 510 eV. DD-PBE0 has 1/ε∞ = 0.249 of exact exchange, by the film's calculated ε∞, and HISS is a double range-separated hybrid. An even number of electrons was relaxed without spin, and then tested for a lower magnetic state in r²SCAN, but not in the hybrids. \"HSE06, relaxed\" is no single point, but has each structure converged again in HSE06. At each charge DFT relaxed starting structures about the site. Where a first round of those gave a form of the wanted sort, with an even number of electrons, a learned potential proposed more. The lowest form of that sort was taken, which needn't be the lowest in the cell. Where hops were searched, it then settled, step by step, into any lower minimum that it reaches with its charge kept, either over less than 0.2 eV or, if that minimum is no hop away, by a way no higher than its lowest hop. The film wasn't annealed about it. At +1 it's the ion Cl⁻ at the chosen O's site, or within 2.5 Å of it. At −1, r²SCAN searched for a form that traps two further electrons on metals, of which one lies within 4.2 Å of that site or of the ion. Where there is none, or the level (+1/−1) lies over the conduction edge, it's a shallow donor as far as this search shows, and any such trap is at most metastable. Its starts had the ion at or beside its site, so that form and level are for an ion that has had no time to diffuse away. Parting into a neutral vacancy and a distant ion is often lower, and is estimated apart, where both were calculated. That adds the vacancy's formation energy to that of the added ion that is its cell's lowest in r²SCAN, with no interaction or barrier. Charge 0 wasn't searched, since all three traps of one electron that we tested gave it to the band in a larger cell. A hop moves the defect by over 1.5 Å, or changes which anions are bonded to each other. It keeps its charge all the way, and in r²SCAN has a barrier back of at least 0.15 eV. Ways on which the charge leaves for a band weren't aimed at, and don't count. A move of under 2.5 Å counts only if the ion both loses a metal and gains one. Changing places with an O was hardly searched. A hop may only cross the void that it's in, and leaving that can take several times as much, so the lowest doesn't show how mobile it is. Its hops were aimed at places between the film's atoms. Most leave its own site vacant, though an O may move in. Those by way of a second vacancy, which may be far lower, weren't searched. A hop's barrier is r²SCAN's highest saddle over the start, with no zero-point energy or correction for images. Where it has several, those within 0.1 eV of that one were tested too, and some lower ones, as where its prefactor is large. Its rate adds the waiting time over any of them that lengthens the wait by a quarter or more in some method. An untested one may still be the slowest. A rate is along that one way, and counts no time in any minimum but the start. A hop's end may fall further. A single hop may be undone, so these aren't the activation energies of diffusion. Climbing-image nudged elastic bands (NEBs) ran towards the likeliest neighbouring minima. A saddle was sought at each hump, and any that converged was relaxed down both sides, until saddles, or NEBs with no hump, joined the two ends, or a few rounds had run. The lowest hops found are given, with each sort of end in turn. Rates are from harmonic transition-state theory with quantum modes and no thermal expansion, times Skodje and Truhlar's tunnelling factor for a parabolic barrier. A prefactor is one saddle's rate divided by exp(−barrier/kT), so it includes the zero-point energy, which the barrier leaves out. Every method's rate has r²SCAN's prefactor, in which any other mode within 15 cm⁻¹ of zero counts as 15. The modes are the whole cell's, at the lower cutoff. Structures and charges are r²SCAN's. A way that was still unjoined after a few rounds of NEBs was dropped, unless those put it under every joined hop, in which case more were run. In, Ga and Zn count as bonded to O, F or N within 2.65, 2.35 and 2.5 Å, and to Cl within 0.35 more. Two anions are bonded within 2.1 Å, or 2.3 with Cl. A metal's count of O leaves out an added O₂. Its bond to O is broken or made if it passes that length by 0.15 Å on both sides.", "film's_making": "The film is modelled by 7 cubic, periodic and stoichiometric cells of 156 atoms, with no surface and no hydrogen of their own. A learned potential cooled each from a melt, at 10 K/ps from 1,900 to 700 K, at no pressure. 1 more of this film's cells was dropped for beginning to crystallise. r²SCAN relaxed the cells to zero pressure, though a cube keeps a shear stress of about 1 GPa, and aged them: it put a vacancy (neutral, and +2) or a proton at each O, or a hydride beside each metal atom, relaxed, undid that and relaxed again, and kept any form that was over 0.04 eV lower with no O–O or metal–metal bond. A wider search can still find lower ones. A sputtered or ALD film isn't made so, and its structure may differ.", "known_errors": "At 14 sites of seven such defects in two compositions, r²SCAN's search was repeated with about twice the starts and paths. Two, of F and Cl in an O's place, found lower starts and hadn't ended. Of the others' 14 lowest barriers, eight stayed within 0.05 eV, and six fell, by 3 to 23%, so a lower hop is often missed. Converged again in cells four times as large, in r²SCAN at the lower cutoff, 13 barriers moved by 0.06 eV (root mean square; 4% of their mean), and one of them by about 20%. Another, which moves 26 atoms, didn't converge there. At the same structures, 94 r²SCAN barriers, none of them O₂'s, differed in VASP by 0.05 eV (root mean square; 4% of their mean), and the oxide ion's by 9%. Against the RPA at the same structures, 131 barriers of F, Cl, N₂ and the oxide ion differed by 8% in r²SCAN, 4% in HSE06, 5% in DD-PBE0 and 14% in HISS (root mean squares, over their mean of 1.3 eV). These defects' prefactors weren't tested, and nor was the harmonic approximation.", "lab_check": "We know of no measured barrier or rate that is surely this defect's, so these values are unchecked.", "cell": {"atoms": "In24 Zn48 O84", "side_Å": 12.44, "film's_density_g/cm³": 6.17}, "site": "cell 7, site 140 (In2Zn2), an O that was chosen at random, apart from its cell's others, though its defect then led to a lower form of the cell", "charges": [{"charge": "+1", "start": {"it_is": "a chloride ion", "its_anions": [{"atom": "Cl", "its_metals_(and_how_many_O_each_has)": "Zn at 2.41 Å (3 O), In at 2.60 Å (5 O), In at 2.82 Å (5 O)", "Bader_charge_e": -0.67}]}, "search": "36 relaxations at neighbouring places, 11 NEBs and 5 saddles, some of which may be the same, with some steps of its lowest way taken from another search in this cell, whose relaxations and NEBs aren't in these counts", "hops": [{"hop": "Cl moves to another place", "its_move_Å": 1.69, "its_metals": {"kept": "In", "lost": "InZn", "gained": "Zn3"}, "from_its_site_at_the_start_and_the_end_Å": [0.6, 2.2], "an_O_ends_within_1_Å_of_where_it_was": false, "saddles_on_the_way": 1, "film's_change": {"furthest_move": "O by 2.15 Å", "move_over_0.5_Å": "4 O, 1 Cl and 3 Zn", "bonds_broken": "1 In–O and 4 Zn–O", "bonds_made": "2 In–O and 1 Zn–O"}, "saddle": {"its_unstable_mode_moves_most": "O", "its_anions": [{"atom": "Cl", "its_metals_(and_how_many_O_each_has)": "Zn at 2.38 Å (3 O), Zn at 2.41 Å (4 O), In at 2.75 Å (5 O), Zn at 2.81 Å (4 O)", "Bader_charge_e": -0.65}], "moving_O's_metals": "In at 2.01 Å (5 O), In at 2.03 Å (5 O), Zn at 2.03 Å (5 O)", "atoms_within_3.5_Å_of_the_moving_O_xyz": "O 0.00 0.00 0.00; In 0.37 0.35 -1.94; In -0.17 -1.55 1.29; Zn 1.22 1.40 0.82; O 0.39 0.41 2.37; O 1.45 1.98 -1.19; O 0.60 -1.87 -2.18; Cl -2.13 -1.97 -0.59; Zn -2.84 1.30 -0.05; O -1.18 1.57 -2.54; O 0.92 -3.24 0.22; In 2.39 -2.10 -1.16; Zn -1.40 0.93 3.05", "imaginary_wavenumber_cm⁻¹": 114}, "end": {"it_is": "a chloride ion", "its_anions": [{"atom": "Cl", "its_metals_(and_how_many_O_each_has)": "Zn at 2.30 Å (3 O), Zn at 2.31 Å (4 O), Zn at 2.61 Å (4 O), In at 2.82 Å (5 O)", "Bader_charge_e": -0.64}]}, "end_over_the_start_eV": {"r²SCAN": 0.59, "HSE06": 0.49, "DD-PBE0": 0.49, "HISS": 0.32, "HSE06, relaxed": 0.47}, "barrier_eV": {"r²SCAN": 1.19, "HSE06": 1.07, "DD-PBE0": 1.08, "HISS": 0.99, "HSE06, relaxed": 1.08}, "barrier's_range_across_methods": {"eV": 0.19, "percent_of_their_mean": 18}, "zero-point_change_eV": 0.03, "rates": {"100 °C": {"prefactor_THz": 2.6, "log10_of_the_rate_per_second": {"r²SCAN": -3.6, "HSE06": -2.1, "DD-PBE0": -2.2, "HISS": -1.0, "HSE06, relaxed": -2.1}, "range_in_decades": 2.6}, "250 °C": {"prefactor_THz": 3.2, "log10_of_the_rate_per_second": {"r²SCAN": 1.1, "HSE06": 2.2, "DD-PBE0": 2.1, "HISS": 3.0, "HSE06, relaxed": 2.1}, "range_in_decades": 1.9}, "400 °C": {"prefactor_THz": 3.5, "log10_of_the_rate_per_second": {"r²SCAN": 3.7, "HSE06": 4.5, "DD-PBE0": 4.5, "HISS": 5.1, "HSE06, relaxed": 4.5}, "range_in_decades": 1.5}}}], "barriers_of_the_other_hops_that_were_found,_in_r²SCAN_at_the_lower_cutoff_eV": [2.0], "notes": ["While its hops were searched, it settled 0.05 eV under the first search's lowest form, in r²SCAN, and they start from there."]}], "note_on_the_runs": "A run of rough relaxations has up to four, with the time of all and the steps of the longest.", "run_times": ["rough r²SCAN relaxations of a search, in our DFT code, 25 runs (156 atoms): 216 to 1,097 s each on 4 vCPUs (AMD EPYC, Intel Xeon).", "rough r²SCAN bands, with their saddles and descents, in our DFT code, 40 runs (156 atoms): 176 to 4,893 s each on 4 vCPUs (AMD EPYC, Intel Xeon).", "r²SCAN saddle search and single point, in our DFT code (156 atoms): 165 s on 8 vCPUs (AMD EPYC).", "single points in HSE06, DD-PBE0, HISS, with the search for lower states, in our DFT code, 2 runs (156 atoms): 35 to 36 s each on one H100.", "HSE06 saddle search and single point, in our DFT code (156 atoms): 28 s on one H100.", "r²SCAN relaxation and single point, in our DFT code (156 atoms): 133 s on 8 vCPUs (AMD EPYC).", "HSE06 relaxation and single point, in our DFT code (156 atoms): 24 s on one H100.", "the whole cell's rough r²SCAN force constants, by finite differences, in our DFT code, 2 runs (156 atoms): 151 to 189 s each on one H100."]}